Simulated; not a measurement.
{"formula": "Sc3Ru2Ge3", "space_group": "Cmcm", "property": "orbital make-up of the electronic states", "method": {"name": "r²SCAN, with Löwdin's projections of the states", "program": "our DFT code", "known_error": "In our tests on 61 crystals, our DFT code and VASP agreed within 0.05 eV on a centre and 1 point on a share nine times in ten, but another choice of orbitals often changes a share by 10 to 60% of itself, and typically moves a centre by 0.1 eV, or by 0.3 for an early metal's d and 0.7 for a metal's p."}, "notes": ["Our DFT code projects the states on free atoms' orbitals, made orthogonal by Löwdin's method, and our own script averages over energy, so counts and shares are approximate.", "A shell's centre is the mean energy of the middle 80% of its filled states, over all its element's atoms, and its marks are the means around their 10% and 90% points. Its count includes its share of the bonds, so a formally empty shell has one too.", "Energies are from the Fermi level, and states are counted down to −12 eV, or −17 for Sc 3d, Ge 4s and Ge 4p. A shell may have gaps between its marks, so its centre is a mean and needn't be a level. Weight in a distant band can pull a mark far out, and the centre too.", "Densities of states are of both spins, and are converged to about 5%, except beside narrow peaks and in dips. Those at the Fermi level are averaged over about 0.1 eV, so beside a steep edge they take in its tail.", "The rest of the states lies in shells that aren't named, such as most elements' outer s, or in no orbital, as between the atoms. Most metals' empty p shells aren't projected on, so their neighbours' counts and shares take in part of that weight.", "The d shell of Sc is wide enough to take in part of the neighbours' states, so its weight in the filled states and at the Fermi level can be too high."], "structure": {"cell": {"a": 4.128, "b": 10.341, "c": 13.252}, "sites": [["Sc", "4c", 0, 0.1527, 0.25], ["Sc", "8f", 0, 0.422, 0.113], ["Ru", "8f", 0, 0.2856, 0.5838], ["Ge", "4c", 0, 0.8429, 0.25], ["Ge", "8f", 0, 0.1109, 0.0429]], "relaxed_in": "r²SCAN", "starting_structure": "a guess, made by putting other elements into another crystal's structure, and relaxing or resizing it with learned potentials"}, "values": {"filled_shells": {"Sc 3d": {"electrons_per_atom": 1.8, "centre_eV": -1.87, "lower_mark_eV": -5.9, "upper_mark_eV": -0.3}, "Ru 4d": {"electrons_per_atom": 7.5, "centre_eV": -2.36, "lower_mark_eV": -4.6, "upper_mark_eV": -0.7}, "Ge 4s": {"electrons_per_atom": 1.4, "centre_eV": -9.11, "lower_mark_eV": -10.8, "upper_mark_eV": -5.4}, "Ge 4p": {"electrons_per_atom": 3.1, "centre_eV": -3.2, "lower_mark_eV": -5.5, "upper_mark_eV": -0.9}}, "states_at_the_fermi_level_per_eV_per_atom": 0.37, "mean_states_per_eV_per_atom_in_ranges_from_the_fermi_level": {"−1.5 to 0 eV": 0.79, "−0.3 to 0 eV": 0.46, "0 to 0.3 eV": 0.33, "0 to 1.5 eV": 0.59}, "shares_at_the_fermi_level_percent": {"Sc 3d": 44, "Ru 4d": 30, "Ge 4p": 16, "Ge 4s": 2, "the rest": 8}, "states_at_the_fermi_level_per_eV_per_atom_of_its_element": {"Sc 3d": 0.44, "Ru 4d": 0.45, "Ge 4s": 0.015, "Ge 4p": 0.16}}, "ground_state": {"method": "r²SCAN", "program": "our DFT code", "energy_above_hull_meV_per_atom": 48, "magnetic_order": "none"}, "notes_on_the_results": {"notes": ["Within 1.5 eV of the Fermi level the density of states, per eV and atom and averaged over about 0.1 eV, is highest (1.11) at −1.10 eV. Within 1.5 eV of the Fermi level it is lowest (0.32) at +0.15 eV."]}, "run_times": {"this_property": ["Our DFT code, r²SCAN single point with density of states (16 atoms, 243 k-points, 1,445-point k-mesh for the density of states): 69 s on 16 vCPUs (Intel Xeon)."]}}